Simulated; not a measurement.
{"formula": "Rb2GdP2S7", "space_group": "C2", "property": "relaxed structure and formation energy", "method": {"name": "r²SCAN+rVV10", "program": "dft"}, "notes": ["The hull is built from a list of measured and predicted phases of these elements, in the same method. Most of those were relaxed by a learned potential and then loosely by DFT, which in a few left the potential's cell as it was.", "A label such as Rb1 counts that element's sites, in the structure's order.", "The gap in r²SCAN+rVV10 is typically 20 to 30% too narrow, by our tests.", "r²SCAN+rVV10 can choose the wrong magnetic order, or give one to a crystal that really has none."], "caution": "Some of these results are doubtful; see the notes after them.", "values": {"formation_energy_eV_per_atom": -1.206, "energy_above_hull_meV_per_atom": 5, "cohesive_energy_eV_per_atom": 4.09, "band_gap_eV": 2.37, "gap_is_direct": false, "least_direct_gap_eV": 2.43, "density_g_per_cm3": 3.13, "volume_Å3_per_atom": 27.2, "magnetic_order": "ferromagnetic", "kind_of_order_is_decided_in_this_method": false, "net_moment_μB_per_formula_unit": 7.0, "dimensions_of_bonding": 3, "is_polar": true, "nearest_neighbours_Å": {"P–S": 1.99, "Gd–S": 2.81, "Rb–S": 3.25}, "neighbours": {"Rb1": "8 S at 3.30 to 3.62 Å", "Rb2": "9 S at 3.25 to 3.72 Å [1 more S at 4.16 Å]", "Gd": "8 S (7 at 2.81 to 2.99 and 1 at 3.36 Å)", "P1": "3 S (1 at 1.99 and 2 at 2.04 Å) and 1 P at 2.22 Å", "P2": "4 S (3 at 2.04 and 1 at 2.06 Å)", "S1": "1 P at 1.99 Å, 1 Gd at 3.36 Å and 2 Rb at 3.38 and 3.40 Å", "S2, S3, S5 and S6": "1 P at 2.04 Å, 1 Gd at 2.81 to 2.88 Å and 3 Rb at 3.34 to 3.72 Å", "S4": "1 P at 2.04 Å, 1 Gd at 2.86 Å and 2 Rb at 3.30 and 3.63 Å", "S7": "1 P at 2.06 Å, 2 Gd at 2.88 and 2.99 Å and 1 Rb at 3.25 Å"}, "shortest_distances_of_other_pairs_Å": {"Gd–P": 3.4, "Rb–P": 3.61}, "lowest_mixture_of_other_formulas": [{"formula": "Rb3GdP2S8", "space_group": "P2_1", "share_of_atoms": 0.583, "formation_energy_eV_per_atom": -1.265, "structure_is_by_analogy": true}, {"formula": "RbGdP2S6", "space_group": "P-1", "share_of_atoms": 0.417, "formation_energy_eV_per_atom": -1.135, "structure_is_by_analogy": true}], "energy_above_that_mixture_meV_per_atom": 5}, "structure": {"cell": {"a": 22.568, "b": 6.746, "c": 8.714, "beta": 79.75}, "sites": [["Rb", "4c", 0.0273, 0, 0.237], ["Rb", "4c", 0.1945, -0.0212, 0.6331], ["Gd", "4c", 0.1579, 0.4789, 0.0439], ["P", "4c", 0.0306, 0.4981, 0.8853], ["P", "4c", 0.2026, 0.0204, 0.2172], ["S", "4c", 0.0222, 0.499, 0.2754], ["S", "4c", 0.0814, 0.2495, 0.8936], ["S", "4c", 0.0834, 0.7402, 0.8991], ["S", "4c", 0.1525, 0.7735, 0.2824], ["S", "4c", 0.1578, 0.2601, 0.324], ["S", "4c", 0.2144, 0.4909, 0.7246], ["S", "4c", 0.2168, 0.0829, 0.9823]], "relaxed_in": "r²SCAN+rVV10", "before_relaxation": {"source": "a guess, made by putting other elements into another crystal's structure, and relaxing or resizing it with learned potentials", "space_group": "C2", "cell": {"a": 22.965, "b": 6.803, "c": 9.307, "beta": 92.84}, "sites": [["Rb", "4c", 0.0469, 0, 0.2126], ["Rb", "4c", 0.1925, 0.0134, 0.6247], ["Gd", "4c", 0.162, 0.4853, 0.0294], ["P", "4c", 0.0214, 0.5001, 0.8954], ["P", "4c", 0.2196, 0.0251, 0.1984], ["S", "4c", 0.0433, 0.5013, 0.2548], ["S", "4c", 0.073, 0.256, 0.9013], ["S", "4c", 0.0752, 0.7375, 0.9036], ["S", "4c", 0.1783, 0.7748, 0.2578], ["S", "4c", 0.1798, 0.2593, 0.2891], ["S", "4c", 0.1946, 0.5127, 0.7393], ["S", "4c", 0.2149, 0.0799, 0.9811]]}}, "notes_on_the_results": {"notes": ["DFT reaches this structure both by itself and after a learned potential has taken the relaxation's first steps. No distortion of lower symmetry was looked for, except any that an order of spins or orbitals brings, so the crystal may be unstable against one.", "The lowest orders that were compared lie within 1 meV per magnetic atom of each other, so in this method the crystal would order only below about 10 K, if at all, unless other pairs of spins couple more strongly.", "The crystal's relaxation moved far from the starting structure.", "Through its 8 S, Gd shares edges with 3 P, and corners with 2 Gd and 2 P. Through its 3 S, P1 shares an edge with 1 Gd, and a corner with 1 Gd. Through its 4 S, P2 shares edges with 2 Gd, and a corner with 1 Gd. That count leaves out Rb.", "The formation energy is relative to bcc Rb, ferromagnetic hcp Gd, black P (measured enthalpies usually start from red P or else from white P, which lies higher) and orthorhombic S₈.", "The magnetic order is undecided, since the lowest states are too close to rank with confidence.", "The gap depends on the order: in r²SCAN+rVV10 and on the same k-points, another state, with opposed spins and no net moment, has a gap that is 0.07 eV wider.", "The band gap runs from the top of the valence bands at a point near k = (0.5, 0, 0.23) in the majority spin to the bottom of the conduction bands at the zone-boundary point k = (0, 0, 0.5) in the other. At their nearest, the two edges' k-points lie 0.26 Å⁻¹ apart. The least direct gap within one spin lies at a point near k = (0.48, 0, 0.39). Here k is in the reciprocal axes of the conventional cell."], "on_the_method": {"known_error": "On compounds with a large volume per atom in our tests, it missed measured formation enthalpies by 0.06 eV per atom and volumes by 1.7% on average. Its competing phases and elements may have used any of our builds. Put on one zero, their energies agreed within 0.13 meV per atom in nine of ten, but about one magnetic run in fifty ended in another state."}}, "run_times": {"relaxation_and_ground_state": ["The learned potential PET-OMat, first guess at the structure, which DFT may not use (24 atoms): 18 s on 4 vCPUs (AMD EPYC).", "r²SCAN+rVV10 single point, 27 runs (spin-polarised): from 6 s (24 atoms, 20 k-points, light settings) to 94 s (48 atoms, 36 k-points, light settings) on 16 vCPUs, summing to 15 min.", "r²SCAN+rVV10 relaxation, 3 runs (24 atoms, 15 k-points, spin-polarised): from 16 s (2 steps) to 65 s (8 steps) on 16 vCPUs (Intel Xeon), summing to 2.0 min.", "r²SCAN+rVV10 single point with band energies, 3 runs (24 atoms, 72 k-points, spin-polarised): from 43 s (bands at 54 k-points) to 2.4 min (bands at 68 k-points) on 16 vCPUs, summing to 4.4 min.", "Together these used 5.7 vCPU-hours."]}}